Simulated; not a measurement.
{"property": "nucleation of a metal on a surface: a small cluster, flat against heaped", "metal": "Ni", "atoms": 2, "substrate": "α-cristobalite SiO₂(101) with 2.4 OSiMe₃ and 2.4 OH per nm²", "series": ["Ni clusters on α-cristobalite SiO₂(101) with 2.4 OSiMe₃ and 2.4 OH per nm², by the number of atoms", "Clusters of 2 atoms on α-cristobalite SiO₂(101) with 2.4 OSiMe₃ and 2.4 OH per nm², by the metal", "Clusters of 2 Ni atoms, by the substrate"], "slab": "The slab was cut from the bulk crystal, with two sheets of tetrahedra. Its lowest layers are held at the bulk's places, and their cut bonds are capped with H. Its top was annealed with the learned potential PET-MAD-S 1.6, and r²SCAN+rVV10 then chose among several forms. SiMe₃ took the place of H in half of the silanols. Its cell has 160 atoms. The groups are crowded, and this is one of several ways to place them.", "method": "Plane-wave PAW DFT, with a dipole correction, a 2×2 k-mesh and 0.03 eV of Gaussian smearing, from which the energies are extrapolated to none. r²SCAN+rVV10 (cutoff 570 eV) chose the structures. PBEsol (510 eV) and rev-vdW-DF2 (510 eV) relaxed those again wherever they give a value, with no wider search. All are on r²SCAN+rVV10's lattice. HSE06+D3(BJ) (510 eV) gives single points on r²SCAN+rVV10's structures. In the DFT code each final energy had a search for lower electronic states with collinear spins, which doesn't try every magnetic order. There is no spin–orbit, zero-point or thermal term, and no vibrations were calculated. The free atom is in each method's lowest state, which needn't be the real atom's.", "search": "The learned potentials PET-MAD-S v1.6.0 and PET-OMat-S v1.0.0 (with D3) and a third one relaxed 406 random, grown and altered starts, some of them as deep as the lone adatom, and any that split or came within 4.3 Å of its periodic image was dropped. r²SCAN+rVV10 at 450 eV on a 1×1 k-mesh shifted off Γ began to relax 33 of their low structures, and went on with 9, of which 5 had the full settings. A potential also chose some of the relaxations' steps, but every structure here ends on DFT's own forces (at most 0.06 eV/Å, or 0.08 in the other relaxed methods).", "definitions": "A cluster is heaped if an atom sits on top of others, or stands over 1.2 Å above one and clearly further from the slab, so an upright one counts. Any other is called flat, and can be tilted, puckered or even three-dimensional. Either may be a saddle. One under which a bond of the slab has parted counts apart, as reacted. Reactions, alloying and defects weren't searched for. But for their difference, the energies are of the lower of flat and heaped, and a positive binding is a gain.", "known_errors": "This method missed our own marks against measurements. In r²SCAN+rVV10, dimers' binding on metals had a median error of 47% (0.09 eV; always guessing the measured median gives 34%), too strong in 6 of 14, with the right sign in 10 of 11 changes over 0.1 eV. Lone atoms' binding, nearly all on metals, had a median error of 26% (0.53 eV; always guessing the measured median gives 15%), too strong in 21 of 26, with the right sign in 48 of 62 changes over 0.1 eV. Whether the flat cluster of six is the lower gave the observed wetting in 50 of 59 pairs, and wrongly said 'wets' in 9 and 'does not wet' in 0, while guessing that metals alone are wetted gets 50. No nitride, silica or passivated face was among these. A search of twice the effort from another seed, on 25 random pairs of this sort, ended over 0.1 eV lower for 8 of 129 structures and as much higher for 1 (by at most 1.2 eV, or 11% of that one's binding against free atoms). It found 6 forms that the first hadn't, and missed 3. With a denser mesh (and a metal one layer thicker) or a wider sheet, the binding per atom of 12 clusters of four against free atoms moved by at most 0.09 eV (2%). Heaped less flat moved by at most 0.11 eV (10% of its mean size), but for one case whose new search missed the lowest heap, by 2.0 eV.", "doubts": ["Some of these results are doubtful; see the notes after them."], "energies_eV": {"heaped less flat, for the whole cluster (positive if flat is lower)": {"r²SCAN+rVV10": 0.46, "PBEsol": 0.41, "rev-vdW-DF2": 0.19, "HSE06+D3(BJ)": 0.25}, "binding per atom, against lone adatoms": {"r²SCAN+rVV10": 0.34, "PBEsol": -0.15, "rev-vdW-DF2": 0.16, "HSE06+D3(BJ)": 0.6}, "binding of the last atom, against a lone adatom": {"r²SCAN+rVV10": 0.68, "PBEsol": -0.3, "rev-vdW-DF2": 0.32, "HSE06+D3(BJ)": 1.21}, "energy per atom over the bulk metal": {"r²SCAN+rVV10": 2.97, "PBEsol": 3.2, "rev-vdW-DF2": 2.94}, "binding per atom, against free atoms": {"r²SCAN+rVV10": 1.88, "PBEsol": 2.26, "rev-vdW-DF2": 1.94, "HSE06+D3(BJ)": 1.49}}, "agreement_on_the_sign": {"heaped less flat, for the whole cluster (positive if flat is lower)": "all 4 methods agree", "binding per atom, against lone adatoms": "the methods disagree"}, "reacted_over_the_lowest_intact_in_r²SCAN+rVV10_eV": -0.71, "structures_in_r²SCAN+rVV10": {"surface_cell_ang": [[12.86, 0.0], [-2.05, 12.69]], "flat": {"shape": "a line", "raised_atoms": 0, "distances_between_neighbours_ang": [2.11], "each_atom's_nearest_in_the_slab_ang": ["O 2.13", "H 1.97, H 2.22, C 2.23, H 2.26, H 2.26"], "heights_over_the_clean_slab's_highest_atom_but_H_ang": [-1.98, -1.81], "largest_move_of_a_slab_atom_but_H_ang": 0.31, "bader_charge_e": 0.14, "atoms'_Hirshfeld_moments_muB": [1.1, 0.9], "moment_of_the_cell_muB": 2.0, "highest_filled_and_lowest_empty_level_on_the_mesh_from_the_vacuum_eV": [-3.31, -2.24], "binding_within_the_cluster_lifted_off_and_frozen_eV": 2.14, "binding_of_that_frozen_cluster_to_the_slab_eV": 1.62, "distance_to_its_periodic_image_ang": 10.8, "atoms_from_its_middle_ang": ["Ni -0.13 1.04 -0.09", "Ni 0.13 -1.04 0.09"], "nearest_slab_atoms_ang": ["H 0.64 -2.67 1.08", "O -0.93 2.54 -1.36", "H 1.25 -2.83 -0.61", "C 0.55 -3.24 0.13", "H -0.48 -3.19 -0.26", "H 1.92 -0.11 -0.93", "H 0.06 3.25 1.01", "H -1.84 -1.84 1.76", "H -1.32 3.37 -1.04", "O -1.24 -1.58 -2.46", "O -0.16 0.82 -3.08", "O 2.76 -0.33 -1.42", "H 2.52 1.67 1.57", "Si -1.01 2.16 -2.97"]}, "heaped": {"shape": "a line", "raised_atoms": 1, "distances_between_neighbours_ang": [2.1], "each_atom's_nearest_in_the_slab_ang": ["H 2.59, H 2.74, H 2.96", "H 1.85, O 2.06"], "heights_over_the_clean_slab's_highest_atom_but_H_ang": [0.5, -1.49], "largest_move_of_a_slab_atom_but_H_ang": 0.22, "bader_charge_e": 0.07, "atoms'_Hirshfeld_moments_muB": [1.2, 0.8], "moment_of_the_cell_muB": 2.0, "highest_filled_and_lowest_empty_level_on_the_mesh_from_the_vacuum_eV": [-3.52, -2.28], "binding_within_the_cluster_lifted_off_and_frozen_eV": 2.15, "binding_of_that_frozen_cluster_to_the_slab_eV": 1.15, "distance_to_its_periodic_image_ang": 12.4, "atoms_from_its_middle_ang": ["Ni 0.14 0.31 0.99", "Ni -0.14 -0.31 -0.99"], "nearest_slab_atoms_ang": ["H -1.45 -1.58 -0.64", "O 0.30 0.56 -2.81", "H -0.68 -1.99 -2.24", "C -1.48 -2.26 -1.53", "H 0.19 1.51 -2.68", "H 0.50 2.81 0.40", "H 2.56 1.41 0.31", "H -2.43 -2.11 -2.03", "H 0.74 -3.06 0.36", "Si 0.37 -0.06 -4.34"]}, "reacted": {"shape": "a line", "distances_between_neighbours_ang": [2.31], "each_atom's_nearest_in_the_slab_ang": ["H 1.60, H 1.81, O 2.02, C 2.10, C 2.23", "H 1.59, H 1.81, C 1.98, C 2.17"], "heights_over_the_clean_slab's_highest_atom_but_H_ang": [-1.93, -1.01], "slab_bonds_parted": {"C–H": 1}, "largest_move_of_a_slab_atom_but_H_ang": 1.26, "bader_charge_e": 0.81, "atoms'_Hirshfeld_moments_muB": [0.6, -0.6], "moment_of_the_cell_muB": 0.0, "highest_filled_and_lowest_empty_level_on_the_mesh_from_the_vacuum_eV": [-3.31, -1.43], "distance_to_its_periodic_image_ang": 10.8, "atoms_from_its_middle_ang": ["Ni -0.07 1.06 -0.46", "Ni 0.07 -1.06 0.46"], "nearest_slab_atoms_ang": ["H -0.48 -0.43 -0.89", "H -0.45 -2.78 0.24", "H -0.61 2.52 0.47", "H -1.73 -1.59 0.84", "C 1.50 0.29 0.70", "O -1.07 1.94 -1.98", "C -1.35 -2.64 0.90", "C 0.37 3.07 0.39", "H 2.33 -0.40 0.46", "Si 1.97 2.04 0.20", "H 1.45 0.38 1.80", "H 1.88 -1.01 -1.43", "H -1.09 -2.88 1.94", "H -1.45 2.82 -1.87", "H 0.26 3.85 -0.36", "H 1.74 -3.64 0.64", "O 2.66 2.34 -1.29", "H 0.43 3.54 1.38", "O -0.15 -0.04 -3.46", "Si -1.02 1.31 -3.50", "H 0.92 -3.96 -0.88"]}}, "states_in_HSE06+D3(BJ)": {"flat": {"moment_of_the_cell_muB": 2.0, "highest_filled_and_lowest_empty_level_on_the_mesh_from_the_vacuum_eV": [-4.12, -0.82]}, "heaped": {"moment_of_the_cell_muB": 2.0, "highest_filled_and_lowest_empty_level_on_the_mesh_from_the_vacuum_eV": [-4.24, -1.16]}, "clean slab": {"band_edges_from_the_vacuum_on_a_2x2_mesh_through_Gamma_eV": [-7.51, -0.78]}, "D3's_part_of_heaped_less_flat_which_can_jump_with_coordination_eV": 0.16}, "lone_adatom": {"binding_against_the_free_atom_eV": {"r²SCAN+rVV10": 1.54, "PBEsol": 2.41, "rev-vdW-DF2": 1.78, "HSE06+D3(BJ)": 0.88}, "in_r²SCAN+rVV10": {"each_atom's_nearest_in_the_slab_ang": ["H 1.62, O 1.91, C 1.95"], "heights_over_the_clean_slab's_highest_atom_but_H_ang": [-2.12], "largest_move_of_a_slab_atom_but_H_ang": 0.3, "bader_charge_e": 0.13, "atoms'_Hirshfeld_moments_muB": [0.0], "moment_of_the_cell_muB": 0.0, "highest_filled_and_lowest_empty_level_on_the_mesh_from_the_vacuum_eV": [-3.55, -1.15]}}, "free_atom's_unpaired_electrons": {"r²SCAN+rVV10": 2.0, "PBEsol": 2.0, "rev-vdW-DF2": 2.0, "HSE06+D3(BJ)": 2.0}, "bulk_metal_cohesive_energy_eV": {"r²SCAN+rVV10": 4.85, "PBEsol": 5.46, "rev-vdW-DF2": 4.88}, "clean_slab_in_r²SCAN+rVV10": {"band_edges_from_the_vacuum_on_a_2x2_mesh_through_Gamma_eV": [-6.86, -0.93]}, "notes_on_the_results": {"doubts": ["The lone adatom lies 2.1 Å below the slab's highest atom but H, and so in the surface or a hollow of it.", "An atom of the flat cluster lies 2.0 Å below the slab's highest atom but H, and so in the surface or a hollow of it.", "An atom of the heaped cluster lies 1.5 Å below the slab's highest atom but H, and so in the surface or a hollow of it.", "With 1 and 2 Ni a reacted structure lies lower in r²SCAN+rVV10, so the intact ones that the energies use are only metastable.", "The program questioned the state or energy of the lone adatom in HSE06+D3(BJ) (dispersion_reference_change) and the free atom in rev-vdW-DF2 (unconfirmed_state)."]}, "run_times": ["relaxations with a learned potential, and not DFT, 6 runs (161 to 162 atoms): 1 to 18 s each on one shared H100.", "search for a cluster's structures on the learned potential PET-MAD-S v1.6.0, 2 runs (161 to 162 atoms): 668 to 1,792 s each on 8 vCPUs (AMD EPYC, Intel Xeon).", "search for a cluster's structures on the learned potential PET-OMat-S v1.0.0, 2 runs (161 to 162 atoms): 1,319 to 2,000 s each on 8 vCPUs (AMD EPYC).", "r²SCAN+rVV10 points of a first look at a cluster, in the DFT code, 15 runs (161 to 162 atoms): 15 to 27 s each on one H100.", "r²SCAN+rVV10 points of a first look at a cluster (first steps chosen on PET-MAD-S v1.6.0, corrected to them), in the DFT code, 18 runs (161 to 162 atoms): 23 to 43 s each on one H100.", "r²SCAN+rVV10 points of a first look at a cluster (first steps chosen on PET-OMat-S v1.0.0, corrected to them), in the DFT code, 9 runs (161 to 162 atoms): 21 to 30 s each on one H100.", "r²SCAN+rVV10 points that relax a cluster, in the DFT code, 7 runs (162 atoms): 23 to 58 s each on one H100.", "r²SCAN+rVV10 points that relax a cluster (first steps chosen on PET-MAD-S v1.6.0, corrected to them), in the DFT code, 5 runs (161 to 162 atoms): 15 to 33 s each on one H100.", "r²SCAN+rVV10 points that relax a cluster, with the search for lower states, in the DFT code, 4 runs (162 atoms): 58 to 84 s each on one H100.", "r²SCAN+rVV10 points that relax a cluster, with the search for lower states (first steps chosen on PET-MAD-S v1.6.0, corrected to them), in the DFT code, 3 runs (161 to 162 atoms): 37 to 63 s each on one H100.", "search for a cluster's structures at the lone adatom's depth, on the learned potential PET-MAD-S v1.6.0, 3 runs (162 atoms): 253 to 613 s each on 16 vCPUs (AMD EPYC, Intel Xeon).", "search for a cluster's structures at the lone adatom's depth, on the learned potential PET-OMat-S v1.0.0, 3 runs (162 atoms): 330 to 623 s each on 16 vCPUs (AMD EPYC, Intel Xeon).", "PBEsol points that relax a cluster, with the search for lower states, in the DFT code, 2 runs (162 atoms): 45 to 46 s each on one H100.", "rev-vdW-DF2 points that relax a cluster, with the search for lower states, in the DFT code, 2 runs (162 atoms): 47 to 132 s each on one H100.", "HSE06+D3(BJ) single point of a cluster on its slab, with the search for lower states, in the DFT code, 3 runs (161 to 162 atoms): 69 to 210 s each on one H100.", "r²SCAN+rVV10 single points of a cluster lifted off its slab, with the search for lower states, in the DFT code, 2 runs (2 atoms): 14 to 15 s each on one H100.", "r²SCAN+rVV10 relaxation of a clean slab (160 atoms): 491 s on 16 vCPUs (Intel Xeon).", "test of whether clusters break a slab's bonds, on the learned potential PET-MAD-S v1.6.0 (164 atoms): 619 s on 4 vCPUs (AMD EPYC).", "test of whether clusters break a slab's bonds, on the learned potential PET-OMat-S v1.0.0 (164 atoms): 650 s on 4 vCPUs (AMD EPYC).", "drawing of a cluster's random starts, 14 runs (161 to 166 atoms): 3 to 4 s each on 4 vCPUs (AMD EPYC).", "r²SCAN+rVV10 points that relax a cluster (first steps chosen on PET-OMat-S v1.0.0, corrected to them), in the DFT code (161 atoms): 53 s on one H100.", "PBEsol relaxation of a clean slab, 2 runs (160 atoms): 266 to 339 s each on 16 vCPUs (Intel Xeon).", "PBEsol points that relax a cluster, with the search for lower states (first steps chosen on PET-MAD-S v1.6.0, corrected to them), in the DFT code (161 atoms): 55 s on one H100.", "rev-vdW-DF2 relaxation of a clean slab, 2 runs (160 atoms): 228 to 1,029 s each on 16 vCPUs (AMD EPYC, Intel Xeon).", "rev-vdW-DF2 points that relax a cluster, with the search for lower states (first steps chosen on PET-MAD-S v1.6.0, corrected to them), in the DFT code (161 atoms): 65 s on one H100.", "r²SCAN+rVV10 single point of a clean slab, with the search for lower states, in the DFT code (160 atoms): 132 s on 16 vCPUs (AMD EPYC).", "r²SCAN+rVV10 states of a free atom in the DFT code (1 atoms): 123 s on 8 vCPUs (AMD EPYC).", "r²SCAN+rVV10 relaxation of a bulk metal in the DFT code (1 atoms): 11 s on 8 vCPUs (AMD EPYC).", "r²SCAN+rVV10 single point of a clean slab, for its band edges, in the DFT code (160 atoms): 9 s on one H200.", "PBEsol single point of a clean slab, with the search for lower states, in the DFT code (160 atoms): 150 s on 16 vCPUs (AMD EPYC).", "PBEsol states of a free atom in the DFT code (1 atoms): 27 s on 8 vCPUs (AMD EPYC).", "PBEsol relaxation of a bulk metal in the DFT code (1 atoms): 9 s on 8 vCPUs (AMD EPYC).", "rev-vdW-DF2 single point of a clean slab, with the search for lower states, in the DFT code (160 atoms): 121 s on 16 vCPUs (AMD EPYC).", "rev-vdW-DF2 states of a free atom in the DFT code (1 atoms): 324 s on 8 vCPUs (AMD EPYC).", "rev-vdW-DF2 relaxation of a bulk metal in the DFT code (1 atoms): 10 s on 8 vCPUs (AMD EPYC).", "HSE06+D3(BJ) single point of a clean slab, with the search for lower states, in the DFT code (160 atoms): 59 s on one H200.", "HSE06+D3(BJ) states of a free atom in the DFT code (1 atoms): 253 s on 8 vCPUs (AMD EPYC).", "HSE06+D3(BJ) single point of a clean slab, for its band edges, in the DFT code (160 atoms): 12 s on one H200."]}